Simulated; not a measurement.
{"formula": "CsAuPaTe3", "space_group": "Cmcm", "property": "orbital make-up of the electronic states", "method": {"name": "r²SCAN+rVV10, with Löwdin's projections of the states", "program": "our DFT code", "known_error": "In our tests on 61 crystals, our DFT code and VASP agreed within 0.05 eV on a centre and 1 point on a share nine times in ten, but another choice of orbitals often changes a share by 10 to 60% of itself, and typically moves a centre by 0.1 eV, or by 0.3 for an early metal's d and 0.7 for a metal's p."}, "notes": ["Our DFT code projects the states on free atoms' orbitals, made orthogonal by Löwdin's method, and our own script averages over energy, so counts and shares are approximate.", "A shell's centre is the mean energy of the middle 80% of its filled states, over all its element's atoms, and its marks are the means around their 10% and 90% points. Its count includes its share of the bonds, so a formally empty shell has one too.", "Energies are from the valence-band top, and states are counted down to −12 eV, or −17 for Cs 5p, Pa 6d, Te 5s and Te 5p. A shell may have gaps between its marks, so its centre is a mean and needn't be a level. Weight in a distant band can pull a mark far out, and the centre too.", "In reality the 5f states of Pa are much changed by spin–orbit coupling and by correlation, which are left out, so their figures are only a rough guide.", "The shares of the highest filled and the lowest empty state are means over any states that are degenerate with them. Those within 0.3 eV can differ, since a flatter band nearby can outweigh that state.", "The rest of the states lies in shells that aren't named, such as most elements' outer s, or in no orbital, as between the atoms. Most metals' empty p shells aren't projected on, so their neighbours' counts and shares take in part of that weight.", "The empty d shell of Cs isn't projected on, so the other atoms' shares take in part of that weight.", "The d shell of Pa is wide enough to take in part of the neighbours' states, so its weight in the filled states can be too high.", "These states are calculated without spin–orbit coupling, which would split Au 5d, Cs 5p and Te 5p.", "The remaining notes are on the crystal's structure and ground state.", "Few compounds of Pa have been made, so a missing competing phase is likelier than usual.", "A partly filled 5f shell has several states in r²SCAN, and a calculation can end in one that is up to 0.1 eV per atom above the lowest, with another gap and another ranking of the magnetic orders.", "With moments on an open 5f shell, the gap in r²SCAN+rVV10 was typically one to two thirds of HSE06's in our tests, both without spin–orbit coupling, which may narrow them.", "With spin–orbit coupling a gap in r²SCAN+rVV10 is usually too narrow, so it needn't be nearer the real one than the gap without.", "r²SCAN+rVV10 can choose the wrong magnetic order, or give one to a crystal that really has none."], "caution": "The crystal's structure or ground state is in some doubt; see the notes after the results.", "values": {"filled_shells": {"Cs 5p": {"electrons_per_atom": 6.0, "centre_eV": -9.22, "lower_mark_eV": -9.4, "upper_mark_eV": -9.1}, "Au 5d": {"electrons_per_atom": 9.7, "centre_eV": -4.45, "lower_mark_eV": -5.2, "upper_mark_eV": -2.2}, "Pa 6d": {"electrons_per_atom": 2.6, "centre_eV": null, "lower_mark_eV": null, "upper_mark_eV": -1.8}, "Pa 5f": {"electrons_per_atom": 1.9, "centre_eV": -0.7, "lower_mark_eV": -2.7, "upper_mark_eV": 0.0}, "Te 5s": {"electrons_per_atom": 1.7, "centre_eV": -11.35, "lower_mark_eV": -11.9, "upper_mark_eV": -8.7}, "Te 5p": {"electrons_per_atom": 4.5, "centre_eV": -2.75, "lower_mark_eV": -5.0, "upper_mark_eV": -1.2}}, "shares_within_0.3_eV_of_the_valence_band_top_percent": {"Pa 5f": 97, "Te 5p": 2, "Au 5d": 1}, "shares_within_0.3_eV_of_the_conduction_band_bottom_percent": {"Pa 5f": 78, "Pa 6d": 10, "Te 5p": 7, "Au 5d": 1, "Te 5s": 1, "the rest": 5}, "shares_of_the_highest_filled_state_percent": {"Pa 5f": 97, "Te 5p": 2, "Au 5d": 1}, "shares_of_the_lowest_empty_state_percent": {"Pa 5f": 78, "Pa 6d": 14, "Te 5p": 4, "Au 5d": 1, "the rest": 3}}, "structure": {"cell": {"a": 4.446, "b": 16.678, "c": 11.502}, "sites": [["Cs", "4c", 0, 0.2503, 0.25], ["Au", "4c", 0, 0.5375, 0.25], ["Pa", "4a", 0, 0, 0], ["Te", "4c", 0, 0.9345, 0.25], ["Te", "8f", 0, 0.3736, 0.5483]], "relaxed_in": "r²SCAN+rVV10", "starting_structure": "a guess, made by putting other elements into another crystal's structure, and relaxing or resizing it with learned potentials"}, "ground_state": {"method": "r²SCAN+rVV10", "program": "our DFT code", "energy_above_hull_meV_per_atom": 0, "magnetic_order": "antiferromagnetic"}, "notes_on_the_results": {"notes": ["Part of Pa 6d lies far down, among the s bands, which pull its lower mark down to −10.9 eV, and can pull its centre too, which comes out at −3.90 eV, so neither is given as a value.", "The highest energy at which Cs 5p holds most of the states is −9.03 eV, and the next band begins 3.20 eV above that.", "The remaining notes are on the crystal's structure and ground state.", "The ground state's moments on protactinium are the spins alone, without the orbital moments that spin–orbit coupling brings. The real moments on protactinium, and their order, may be quite different, or they may vanish.", "The ground state's band edges weren't searched for again with spin–orbit coupling, so its gap with that may be too wide."]}, "run_times": {"this_property": ["Our DFT code, r²SCAN+rVV10 single point with density of states (24 atoms, 48 k-points, 245-point k-mesh for the density of states, spin-polarised): 13 min on 16 vCPUs (Intel Xeon)."]}}